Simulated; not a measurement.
{"film": "amorphous In–Sn oxide (In:Sn = 1:1)", "defect": "an oxygen vacancy", "series": "Oxygen vacancies in amorphous In–Sn oxide (In:Sn = 1:1), from site to site", "method": "Plane-wave PAW DFT in our DFT code, at the one k-point (¼, ¼, ¼) and at the film's own fixed lattice. r²SCAN found the structures, with the middle of a smooth cutoff at 330 eV in the searches and then at 540 eV. HSE06, DD-PBE0 and HISS are single points at those structures, at 510 eV. DD-PBE0 has 1/ε∞ = 0.252 of exact exchange, by the film's calculated ε∞, and HISS is a double range-separated hybrid. An even number of electrons was relaxed without spin, and then tested for a lower magnetic state in r²SCAN, but in the hybrids only at saddles with a narrow gap. \"HSE06, relaxed\" is no single point, but has each structure converged again in HSE06. At each charge DFT relaxed starting structures about the site, and for a full shell that stayed there a learned potential proposed more. The lowest form at the site was taken, which needn't be the lowest in the cell. Where hops were searched, it then settled, step by step, into any lower minimum that it reaches with its electrons kept, either over less than 0.2 eV or, if that minimum is no hop away, by a way no higher than its lowest hop. Values are for the settled form unless they say otherwise. A vacancy lies at that O site of the perfect film which is left over when all O are matched to those by the least movement, so it can move while trapped electrons stay on some of the same metals. An ionised one often settles at another site, and its main level then includes that move. Annealing, which wasn't done, would let an ionised one find lower sites and the glass close up further about it, and so raise its levels. Where no other start held two electrons, some moved metals or an O by 1 to 3 Å to make room for them, and how fast such a form arises is unknown. A hop moves an O or H by over 1.5 Å to another site, or changes what an H is bonded to. It keeps any trapped electrons at every minimum and saddle on its way, and in r²SCAN has a barrier back of at least 0.15 eV. Its barrier is r²SCAN's highest saddle over the start, with no zero-point energy or correction for images. Where it has several, those within 0.1 eV of that one were tested too, and some lower ones, as where its prefactor is large. Its rate adds the waiting time over any of them that lengthens the wait by a quarter or more in some method. An untested one may still be the slowest. A rate is along that one way, and counts no time in any minimum but the start. A hop's end may fall further. A single hop may be undone, so these aren't the activation energies of diffusion. Climbing-image nudged elastic bands (NEBs) ran towards the likeliest neighbouring minima. A saddle was sought at each hump, and any that converged was relaxed down both sides, until saddles, or NEBs with no hump, joined the two ends, or a few rounds had run. The lowest hops found are given, with each sort of end in turn. Rates are from harmonic transition-state theory with quantum modes and no thermal expansion, times Skodje and Truhlar's tunnelling factor for a parabolic barrier. A prefactor is one saddle's rate divided by exp(−barrier/kT), so it includes the zero-point energy, which the barrier leaves out. Every method's rate has r²SCAN's prefactor, in which any other mode within 15 cm⁻¹ of zero counts as 15. The modes are the whole cell's, at the lower cutoff. Structures and charges are r²SCAN's. A metal counts as bonded to O and to H within 2.65 and 2.45 Å for In and 2.6 and 2.35 Å for Sn. A bond to O is broken or made if it passes that by 0.15 Å on both sides. Coordinates are in Å from the O, the vacant site, the H or the middle of two H.", "film's_making": "The film is modelled by 6 cubic and periodic cells of 154 atoms, with no surface and no hydrogen of their own. They're fully oxidised (In at +3, Sn at +4), so no cation dopes them, and they have no carriers. A learned potential cooled each from a melt, at 30 K/ps from 1,900 to 700 K, at no pressure. Its cations began mixed at random, and cells so small can't show whether they would separate. 1 more of this film's cells was dropped for beginning to crystallise. r²SCAN relaxed the cells to zero pressure, though a cube keeps a shear stress, mostly of 1 to 2 GPa, and aged them: it put a vacancy (neutral, and +2) or a proton at each O, or a hydride beside each metal atom, relaxed, undid that and relaxed again, and kept forms that were over 0.04 eV lower with no O–O or metal–metal bond. A wider search can still find lower ones. A sputtered or ALD film isn't made so, and its structure may differ.", "known_errors": "A random sample of defects was repeated, across some tens of amorphous oxides of In or Sn with various other cations. At the same structures, 55 r²SCAN barriers differed in VASP by 0.04 eV (root mean square; 5% of their mean). Against the RPA at the same structures, 227 barriers differed by 14% of their mean in r²SCAN, 8% in HSE06, 7% in DD-PBE0 and 18% in HISS (root mean squares). On average r²SCAN's were 7% lower, and HISS's 7% higher. The following tests are of the same methods in amorphous In–Ga–Zn oxides, and not in this film. At 34 sites r²SCAN's search was repeated with twice the effort and another seed. Of their 50 lowest barriers, 37 stayed within 0.05 eV. The rest moved by a median of 24%, and three several-fold, mostly as the defect began in another form. At the full cutoff and with opposite finite differences, 12 hops' r²SCAN prefactors moved by 0.08 of a decade (root mean square; 20%), but the harmonic approximation itself wasn't tested. Converged again in cells eight times as large, in r²SCAN at the lower cutoff, 61 barriers moved by 0.10 eV (root mean square; 12% of their mean), and most where the defect rearranges the film widely. Nine more had saddles whose filled level lay over r²SCAN's conduction edge or within 0.3 eV of it, and at least four of those ionised. Even with their electrons kept at the defect, the nine fell by 25% on average (17% in HSE06 at those structures), and two by over 75%. ", "lab_check": "Nothing that this method gives for defects in this film has been checked against measurements. Against six measured amorphous oxides with Sn or Mg, HSE06's gaps were on average 31% too narrow, and HISS's and DD-PBE0's 12 and 15% off (root mean squares). What follows is of the same method in oxides of In, Ga and Zn alone. We found no measured barrier or rate that is known to be this defect's, so these values are unchecked. Models of films' anneals and transistors' drift that were built on like calculations have missed their tests against measurements.", "cell": {"atoms": "In28 Sn28 O98", "side_Å": 12.67, "film's_density_g/cm³": 6.7}, "site": "cell 1, site 136 (InSn2), an O that was chosen at random, apart from its cell's others", "charges": [{"charge": "+2", "start": {"vacant_O_site_in_the_perfect_film,_which_isn't_the_chosen_one": {"its_metals_(and_how_many_O_each_has)": "Sn at 2.09 Å (6 O), Sn at 2.15 Å (6 O), Sn at 2.22 Å (6 O), In at 2.36 Å (6 O)", "Bader_charge_e": -1.31, "electron's_potential_energy_over_the_mean_at_O_eV": 0.05}}, "search": "19 relaxations at neighbouring places, 38 NEBs and 44 saddles", "hops": [{"hop": "the vacancy moves", "saddles_on_the_way": 3, "film's_change": {"furthest_move": "O by 1.86 Å", "move_over_0.5_Å": "24 O, 5 Sn and 1 In", "bonds_broken": "5 In–O and 9 Sn–O", "bonds_made": "3 In–O and 9 Sn–O"}, "saddle": {"its_unstable_mode_moves_most": "O", "moving_O's_metals": "Sn at 1.95 Å (6 O), In at 2.02 Å (6 O)", "atoms_within_3.5_Å_of_the_moving_O_xyz": "O 0.00 0.00 0.00; Sn 1.85 0.49 0.41; In -1.70 0.84 0.68; O -1.55 -1.07 1.92; O 1.53 1.86 -1.21; O 1.95 -1.05 1.73; O -2.07 1.06 -1.68; Sn 0.20 -1.96 2.14; O 2.59 -1.14 -0.81; O 0.01 -1.90 -2.28; O 1.28 1.64 2.24; In -0.68 0.26 -2.99; O 0.51 -3.17 0.47; O -1.51 3.03 0.42", "imaginary_wavenumber_cm⁻¹": 84}, "end": {"metals_about_the_emptied_site": "InSn2"}, "end_over_the_start_eV": {"r²SCAN": 0.33, "HSE06": 0.6, "DD-PBE0": 0.61, "HISS": 1.05, "HSE06, relaxed": 0.63}, "barrier_eV": {"r²SCAN": 0.63, "HSE06": 0.9, "DD-PBE0": 0.9, "HISS": 1.3, "HSE06, relaxed": 0.93}, "barrier's_range_across_methods": {"eV": 0.67, "percent_of_their_mean": 72}, "zero-point_change_eV": -0.12, "other_saddles_that_slow_it": [{"over_r²SCAN's_highest_eV": {"r²SCAN": -0.34, "HSE06": -0.49, "DD-PBE0": -0.5, "HISS": -0.77}, "imaginary_wavenumber_cm⁻¹": 78, "zero-point_change_eV": -0.04, "prefactor_THz": {"100 °C": 24.0, "250 °C": 21.0, "400 °C": 20.0}}], "rates": {"100 °C": {"prefactor_THz": 8700.0, "log10_of_the_rate_per_second": {"r²SCAN": 7.4, "HSE06": 3.9, "DD-PBE0": 3.8, "HISS": -1.7, "HSE06, relaxed": 3.3}, "range_in_decades": 9.1}, "250 °C": {"prefactor_THz": 5400.0, "log10_of_the_rate_per_second": {"r²SCAN": 9.6, "HSE06": 7.1, "DD-PBE0": 7.1, "HISS": 3.2, "HSE06, relaxed": 6.7}, "range_in_decades": 6.4}, "400 °C": {"prefactor_THz": 4400.0, "log10_of_the_rate_per_second": {"r²SCAN": 10.7, "HSE06": 8.9, "DD-PBE0": 8.9, "HISS": 5.9, "HSE06, relaxed": 8.6}, "range_in_decades": 4.8}}, "notes": ["Its prefactor is unusually large, as the modes are much softer at the saddle. The harmonic rate may be too high.", "Its rates count the other saddle given too, while the barrier and the prefactor beside them are those of r²SCAN's highest alone. A height over it is from single points at both saddles, as the search left them, with spin tested only at a narrow gap. Relaxed HSE06 takes HSE06's."]}, {"hop": "the vacancy moves", "saddles_on_the_way": 1, "film's_change": {"furthest_move": "O by 1.65 Å", "move_over_0.5_Å": "1 O", "bonds_broken": "1 Sn–O", "bonds_made": "1 Sn–O"}, "saddle": {"its_unstable_mode_moves_most": "O", "moving_O's_metals": "Sn at 1.98 Å (5 O), In at 2.10 Å (5 O)", "atoms_within_3.5_Å_of_the_moving_O_xyz": "O 0.00 0.00 0.00; Sn -0.54 -0.83 1.72; In -0.24 -0.25 -2.07; O 1.30 -0.28 2.33; Sn 2.50 -0.78 0.87; O 1.68 0.36 -2.19; O -1.58 -2.34 0.57; Sn -0.68 2.81 -0.46; O -0.38 1.96 -2.23; O 1.40 2.71 0.46; O -2.17 -0.98 -2.04; O -1.61 0.54 2.71; O 2.60 -1.79 -0.98", "imaginary_wavenumber_cm⁻¹": 140}, "end": {"metals_about_the_emptied_site": "InSn2"}, "end_over_the_start_eV": {"r²SCAN": 0.35, "HSE06": 0.38, "DD-PBE0": 0.39, "HISS": 0.51, "HSE06, relaxed": 0.38}, "barrier_eV": {"r²SCAN": 0.63, "HSE06": 0.69, "DD-PBE0": 0.7, "HISS": 0.83, "HSE06, relaxed": 0.68}, "barrier's_range_across_methods": {"eV": 0.2, "percent_of_their_mean": 28}, "zero-point_change_eV": -0.03, "rates": {"100 °C": {"prefactor_THz": 29.0, "log10_of_the_rate_per_second": {"r²SCAN": 4.9, "HSE06": 4.1, "DD-PBE0": 4.0, "HISS": 2.2, "HSE06, relaxed": 4.3}, "range_in_decades": 2.7}, "250 °C": {"prefactor_THz": 27.0, "log10_of_the_rate_per_second": {"r²SCAN": 7.3, "HSE06": 6.8, "DD-PBE0": 6.7, "HISS": 5.4, "HSE06, relaxed": 6.9}, "range_in_decades": 1.9}, "400 °C": {"prefactor_THz": 26.0, "log10_of_the_rate_per_second": {"r²SCAN": 8.7, "HSE06": 8.2, "DD-PBE0": 8.2, "HISS": 7.2, "HSE06, relaxed": 8.3}, "range_in_decades": 1.5}}}, {"hop": "the vacancy moves", "saddles_on_the_way": 4, "at_the_highest": "a rearrangement on the way", "film's_change": {"furthest_move": "O by 2.80 Å", "move_over_0.5_Å": "10 O and 2 Sn", "bonds_broken": "3 In–O and 6 Sn–O", "bonds_made": "3 In–O and 6 Sn–O"}, "saddle": {"its_unstable_mode_moves_most": "O", "moving_O's_metals": "Sn at 1.97 Å (6 O), In at 2.03 Å (5 O)", "atoms_within_3.5_Å_of_the_moving_O_xyz": "O 0.00 0.00 0.00; Sn 0.97 -1.41 -0.98; In -1.49 0.02 1.38; O -1.79 2.04 0.45; O 0.70 1.29 2.35; In 0.18 2.72 0.71; O 2.42 -1.43 0.52; O 1.93 -0.01 -2.21; Sn 2.11 -0.11 2.20; O 0.19 -3.14 -0.13; O -0.21 -1.71 -2.65; O -2.14 -2.11 0.99; O -0.12 2.81 -1.77; In -2.11 2.09 -1.69", "imaginary_wavenumber_cm⁻¹": 69}, "end": {"metals_about_the_emptied_site": "In2Sn2"}, "end_over_the_start_eV": {"r²SCAN": 0.44, "HSE06": 0.62, "DD-PBE0": 0.63, "HISS": 0.91, "HSE06, relaxed": 0.63}, "barrier_eV": {"r²SCAN": 0.67, "HSE06": 0.83, "DD-PBE0": 0.84, "HISS": 1.09, "HSE06, relaxed": 0.85}, "barrier's_range_across_methods": {"eV": 0.42, "percent_of_their_mean": 50}, "zero-point_change_eV": -0.1, "rates": {"100 °C": {"prefactor_THz": 4700.0, "log10_of_the_rate_per_second": {"r²SCAN": 6.6, "HSE06": 4.4, "DD-PBE0": 4.4, "HISS": 0.9, "HSE06, relaxed": 4.3}, "range_in_decades": 5.7}, "250 °C": {"prefactor_THz": 3500.0, "log10_of_the_rate_per_second": {"r²SCAN": 9.1, "HSE06": 7.5, "DD-PBE0": 7.5, "HISS": 5.0, "HSE06, relaxed": 7.4}, "range_in_decades": 4.1}, "400 °C": {"prefactor_THz": 3100.0, "log10_of_the_rate_per_second": {"r²SCAN": 10.5, "HSE06": 9.3, "DD-PBE0": 9.2, "HISS": 7.3, "HSE06, relaxed": 9.2}, "range_in_decades": 3.2}}, "notes": ["Its prefactor is unusually large, as the modes are much softer at the saddle. The harmonic rate may be too high, or another of its saddles may limit it."]}]}, {"charge": "0", "start": {"vacant_O_site_in_the_perfect_film": {"its_metals_(and_how_many_O_each_has)": "Sn at 2.09 Å (6 O), Sn at 2.09 Å (6 O), In at 2.11 Å (6 O)", "Bader_charge_e": -1.3, "electron's_potential_energy_over_the_mean_at_O_eV": -0.28}, "trapped_electrons": {"of_the_highest_filled_level": "Sn with 4 O has 27% (and gains 1.01 e)"}}, "search": "14 relaxations at neighbouring places, 20 NEBs and 15 saddles", "ionising": "It can give electrons to the conduction band. In r²SCAN the lowest such way found has its top 0.38 eV over the start. That is only an upper bound, and has no rate, since the band lies well over its true edge at this k-point.", "hops": "None with a converged saddle and its electrons trapped all the way was found within about 3.5 eV, which doesn't show that there is none.", "notes": ["The search went on past any minimum in which its electrons stayed on the same two metals, or in the same lone pair of a Sn, Sb or Ge, and counted that as its own site."]}], "note_on_the_runs": "A run of rough relaxations has up to four, with the time of all and the steps of the longest.", "run_times": ["rough r²SCAN relaxations of a search, in our DFT code, 11 runs (153 atoms): 104 to 640 s each on 4 vCPUs (AMD EPYC, Intel Xeon).", "rough r²SCAN bands, with their saddles and descents, in our DFT code, 58 runs (153 atoms): 185 to 4,104 s each on 4 vCPUs (AMD EPYC, AMD EPYC 9755, Intel Xeon).", "r²SCAN saddle search and single point, in our DFT code, 4 runs (153 atoms): 364 to 914 s each on 8 vCPUs (Intel Xeon).", "single points in HSE06, DD-PBE0, HISS, with the search for lower states, in our DFT code, 3 runs (153 atoms): 35 to 63 s each on one H100.", "HSE06 saddle search and single point, in our DFT code, 3 runs (153 atoms): 571 to 1,961 s each on 16 vCPUs (AMD EPYC, Intel Xeon).", "r²SCAN relaxation and single point, in our DFT code, 3 runs (153 atoms): 217 to 463 s each on 8 vCPUs (Intel Xeon).", "single points in HSE06, DD-PBE0, HISS, with the search for lower states, in our DFT code, 3 runs (153 atoms): 991 to 1,528 s each on 16 vCPUs (AMD EPYC 9755, Intel Xeon).", "HSE06 relaxation and single point, in our DFT code, 3 runs (153 atoms): 24 to 34 s each on one H100.", "the whole cell's rough r²SCAN force constants, by finite differences, in our DFT code, 7 runs (153 atoms): 147 to 215 s each on one H100.", "single points in r²SCAN, HSE06, DD-PBE0, HISS, with the search for lower states, in our DFT code, 5 runs (153 atoms): 36 to 84 s each on one H100."]}